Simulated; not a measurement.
{"guest": "N", "face": "PtSi(011)", "about": "N on the face and between the atoms under it. That bears on whether it gathers at the face of a growing film of PtSi, or is buried in it. The face was cut from the crystal with a = 5.66, b = 3.63, c = 5.97 Å, with Si outermost.", "coverage": "4 N atoms in the cell, or 5.1 on each nm²", "method": "Plane-wave PAW DFT in VASP 6.6.1, with its usual datasets at 450 eV. rev-vdW-DF2 made the structures, from the proposals of the learned potential PET-MAD. RPBE, BEEF-vdW and r²SCAN+rVV10 are single points on those, with all lengths scaled to each one's own lattice. The face is an ideal one, in a small cell with no other defect, and energies are electronic unless they say otherwise. The slab is Pt32Si32, 11.3 Å thick with its lowest 20 atoms held, in a cell of 0.79 nm² by 24.9 Å. Its k-mesh is 3×3 for structures and 4×4 shifted for energies, which are extrapolated from a Gaussian smearing of 0.2 eV, and have a dipole correction. The slab's runs have no spin, and each state was tested for a magnet from one start in rev-vdW-DF2. As the clean slab relaxed, an atom moved by 0.34 Å from the ideal cut. Against rev-vdW-DF2's, lengths are +0.7% in RPBE, +0.5% in BEEF-vdW, -0.5% in r²SCAN+rVV10. A depth is measured from the surface that a ball of radius 4 Å traces as it rolls over the film's nuclei. An atom is on the face where that is negative, shallow down to 2.37 Å, and deep from there to 4.73 Å.", "search": "PET-MAD relaxed 64 layers on the lone atom's sites, and DFT 2 of them.", "outcome": "No layer was found that both stays on the face as separate atoms and leaves the film's atoms on their sites, so no guest was taken under. In rev-vdW-DF2 the starts ended 2 with one of the film's atoms moved by over 1.5 Å. In the lowest, the guests' depths are -1.3, -1.1, -1.0 and -1.0 Å, and a film atom has moved by 2.2 Å.", "run_times": ["rev-vdW-DF2 single points on a crystal at several volumes in VASP (8 atoms): 790 s on 16 vCPUs (AMD EPYC).", "RPBE single points on a crystal at several volumes in VASP (8 atoms): 208 s on 16 vCPUs (AMD EPYC).", "BEEF-vdW single points on a crystal at several volumes in VASP (8 atoms): 862 s on 16 vCPUs (AMD EPYC).", "r²SCAN+rVV10 single points on a crystal at several volumes in VASP (8 atoms): 845 s on 16 vCPUs (AMD EPYC).", "a search with the learned potential PET-MAD, 2 runs (64 to 68 atoms): 73 to 276 s each on 16 vCPUs (AMD EPYC).", "rev-vdW-DF2 relaxation of a slab in VASP, with the learned potential PET-MAD choosing the steps, 4 runs (64 to 68 atoms): 741 to 2,198 s each on 16 vCPUs (AMD EPYC, Intel Xeon).", "rev-vdW-DF2 single point on a slab in VASP, with Bader's charges by critic2 (64 atoms): 338 s on 16 vCPUs (AMD EPYC).", "RPBE, BEEF-vdW and r²SCAN+rVV10 single points on a slab in VASP (64 atoms): 1,931 s on 16 vCPUs (Intel Xeon).", "rev-vdW-DF2 test for spin in VASP (64 atoms): 1,245 s on 16 vCPUs (AMD EPYC).", "rev-vdW-DF2 relaxation of a molecule, and its single points in four functionals, in VASP, 2 runs (2 to 4 atoms): 132 to 197 s each on 16 vCPUs (AMD EPYC, Intel Xeon)."]}